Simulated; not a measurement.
{"formula": "Y10Al3Bi3", "space_group": "P-62m", "property": "plasma frequency and Fermi velocity", "method": {"name": "r²SCAN", "program": "The DFT code and BoltzTraP2 26.3.1", "known_error": "In our tests on 28 metals, its plasma frequencies missed the measured ones by 13% in the median and were mostly too high, most of all in the magnets Fe and FeSn, at 1.7 and 2.6 times the measured."}, "notes": ["BoltzTraP2 interpolated the bands from 720 irreducible k-points. The sums over the Fermi surface are at 300 K, without spin–orbit coupling. The plasma frequency is Drude's, unscreened. All electrons are taken to have one mean free path λ, which isn't calculated. Correlations that make electrons heavier are left out.", "These are the figures of the magnetic order that is given, and can change much with that order."], "caution": "The crystal's structure or ground state is in some doubt; see the notes after the results.", "structure": {"cell": {"a": 8.93, "c": 6.585}, "sites": [["Y", "3f", 0.2389, 0, 0], ["Y", "3g", 0.7618, 0, 0.5], ["Y", "4h", "1/3", "2/3", 0.2378], ["Al", "3f", 0.6057, 0, 0], ["Bi", "3g", 0.3973, 0, 0.5]], "relaxed_in": "r²SCAN", "starting_structure": "a guess, made by putting other elements into another crystal's structure, and relaxing or resizing it with learned potentials"}, "values": {"plasma_frequency_eV": 1.57, "rms_fermi_velocity_1e5_m_per_s": 2.17, "resistivity_times_mean_free_path_1e-16_ohm_m2": 47.0, "lowest_plasma_frequency_eV": 1.41, "highest_plasma_frequency_eV": 1.64, "resistivity_times_mean_free_path_along_best_axis_1e-16_ohm_m2": 45.5, "resistivity_times_mean_free_path_along_worst_axis_1e-16_ohm_m2": 50.5, "spin_polarisation_of_current_percent": 14}, "ground_state": {"method": "r²SCAN", "program": "dft", "energy_above_hull_meV_per_atom": 3, "magnetic_order": "ferromagnetic", "kind_of_order_is_decided_in_this_method": false}, "notes_on_the_results": {"notes": ["The plasma frequency is 1.64 eV in the ab plane and 1.41 along c, with a root mean square of 1.57.", "The resistivity times λ is 45.5 × 10⁻¹⁶ Ω m² in the ab plane and 50.5 along c, with a harmonic mean of 47.0.", "The mean plasma frequency is 1.18 eV for the majority spin and 1.03 eV for the minority spin, which add in squares. In these sums the two spins have 0.26 and 0.31 states per eV and atom, with root-mean-square velocities of 2.43 and 1.92 × 10⁵ m/s. With one relaxation time, the current's spin polarisation is 14%, in favour of the majority spin.", "The remaining notes are on the crystal's structure and ground state.", "The magnetic order is undecided, since the lowest states are too close to rank with confidence. DFT often gives a metal weak moments that the real one lacks, so this one's may not be real."]}, "run_times": {"this_property": ["r²SCAN single point with band energies, 9 runs (16 atoms, 288 k-points, spin-polarised): from 72 s (bands at 60 k-points) to 3.4 min (bands at 720 k-points) on 16 vCPUs, summing to 19 min.", "BoltzTraP2, band interpolation and Boltzmann transport, 5 runs (16 atoms, 19 bands): from 3 s (24 irreducible k-points) to 10 s (720 irreducible k-points) on 4 vCPUs (AMD EPYC), summing to 23 s.", "Together these used 5.1 vCPU-hours."]}}